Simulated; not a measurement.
{"film": "amorphous In–Hf oxide (In:Hf = 5:1)", "defect": "an oxygen vacancy", "series": "Oxygen vacancies in amorphous In–Hf oxide (In:Hf = 5:1), from site to site", "method": "Plane-wave PAW DFT in our DFT code, at the one k-point (¼, ¼, ¼) and at the film's own fixed lattice. r²SCAN found the structures, with the middle of a smooth cutoff at 330 eV in the searches and then at 540 eV. HSE06, DD-PBE0 and HISS are single points at those structures, at 510 eV. DD-PBE0 has 1/ε∞ = 0.243 of exact exchange, by the film's calculated ε∞, and HISS is a double range-separated hybrid. An even number of electrons was relaxed without spin, and then tested for a lower magnetic state in r²SCAN, but in the hybrids only at saddles with a narrow gap. \"HSE06, relaxed\" is no single point, but has each structure converged again in HSE06. At each charge DFT relaxed starting structures about the site, and for a full shell that stayed there a learned potential proposed more. The lowest form at the site was taken, which needn't be the lowest in the cell. Where hops were searched, it then settled, step by step, into any lower minimum that it reaches with its electrons kept, either over less than 0.2 eV or, if that minimum is no hop away, by a way no higher than its lowest hop. Values are for the settled form unless they say otherwise. A vacancy lies at that O site of the perfect film which is left over when all O are matched to those by the least movement, so it can move while trapped electrons stay on some of the same metals. An ionised one often settles at another site, and its main level then includes that move. Annealing, which wasn't done, would let an ionised one find lower sites and the glass close up further about it, and so raise its levels. Where no other start held two electrons, some moved metals or an O by 1 to 3 Å to make room for them, and how fast such a form arises is unknown. A hop moves an O or H by over 1.5 Å to another site, or changes what an H is bonded to. It keeps any trapped electrons at every minimum and saddle on its way, and in r²SCAN has a barrier back of at least 0.15 eV. Its barrier is r²SCAN's highest saddle over the start, with no zero-point energy or correction for images. Where it has several, those within 0.1 eV of that one were tested too, and some lower ones, as where its prefactor is large. Its rate adds the waiting time over any of them that lengthens the wait by a quarter or more in some method. An untested one may still be the slowest. A rate is along that one way, and counts no time in any minimum but the start. A hop's end may fall further. A single hop may be undone, so these aren't the activation energies of diffusion. Climbing-image nudged elastic bands (NEBs) ran towards the likeliest neighbouring minima. A saddle was sought at each hump, and any that converged was relaxed down both sides, until saddles, or NEBs with no hump, joined the two ends, or a few rounds had run. The lowest hops found are given, with each sort of end in turn. Rates are from harmonic transition-state theory with quantum modes and no thermal expansion, times Skodje and Truhlar's tunnelling factor for a parabolic barrier. A prefactor is one saddle's rate divided by exp(−barrier/kT), so it includes the zero-point energy, which the barrier leaves out. Every method's rate has r²SCAN's prefactor, in which any other mode within 15 cm⁻¹ of zero counts as 15. The modes are the whole cell's, at the lower cutoff. Structures and charges are r²SCAN's. A metal counts as bonded to O and to H within 2.65 and 2.45 Å for In and 2.75 and 2.45 Å for Hf. A bond to O is broken or made if it passes that by 0.15 Å on both sides. Coordinates are in Å from the O, the vacant site, the H or the middle of two H.", "film's_making": "The film is modelled by 6 cubic and periodic cells of 155 atoms, with no surface and no hydrogen of their own. They're fully oxidised (In at +3, Hf at +4), so no cation dopes them, and they have no carriers. A learned potential cooled each from a melt, at 30 K/ps from 1,900 to 700 K, at no pressure. Its cations began mixed at random, and cells so small can't show whether they would separate. 5 more of this film's cells were dropped for beginning to crystallise. r²SCAN relaxed the cells to zero pressure, though a cube keeps a shear stress, mostly of 1 to 2 GPa, and aged them: it put a vacancy (neutral, and +2) or a proton at each O, or a hydride beside each metal atom, relaxed, undid that and relaxed again, and kept forms that were over 0.04 eV lower with no O–O or metal–metal bond. A wider search can still find lower ones. A sputtered or ALD film isn't made so, and its structure may differ.", "known_errors": "A random sample of defects was repeated, across some tens of amorphous oxides of In or Sn with various other cations. At the same structures, 55 r²SCAN barriers differed in VASP by 0.04 eV (root mean square; 5% of their mean). Against the RPA at the same structures, 227 barriers differed by 14% of their mean in r²SCAN, 8% in HSE06, 7% in DD-PBE0 and 18% in HISS (root mean squares). On average r²SCAN's were 7% lower, and HISS's 7% higher. The following tests are of the same methods in amorphous In–Ga–Zn oxides, and not in this film. At 34 sites r²SCAN's search was repeated with twice the effort and another seed. Of their 50 lowest barriers, 37 stayed within 0.05 eV. The rest moved by a median of 24%, and three several-fold, mostly as the defect began in another form. At the full cutoff and with opposite finite differences, 12 hops' r²SCAN prefactors moved by 0.08 of a decade (root mean square; 20%), but the harmonic approximation itself wasn't tested. Converged again in cells eight times as large, in r²SCAN at the lower cutoff, 61 barriers moved by 0.10 eV (root mean square; 12% of their mean), and most where the defect rearranges the film widely. Nine more had saddles whose filled level lay over r²SCAN's conduction edge or within 0.3 eV of it, and at least four of those ionised. Even with their electrons kept at the defect, the nine fell by 25% on average (17% in HSE06 at those structures), and two by over 75%. ", "lab_check": "Nothing that this method gives for defects in this film has been checked against measurements. Against six measured amorphous oxides with Sn or Mg, HSE06's gaps were on average 31% too narrow, and HISS's and DD-PBE0's 12 and 15% off (root mean squares). What follows is of the same method in oxides of In, Ga and Zn alone. We found no measured barrier or rate that is known to be this defect's, so these values are unchecked. Models of films' anneals and transistors' drift that were built on like calculations have missed their tests against measurements.", "cell": {"atoms": "In50 Hf10 O95", "side_Å": 12.64, "film's_density_g/cm³": 7.47}, "site": "cell 1, site 134 (In3Hf), an O that was chosen at random, apart from its cell's others", "charges": [{"charge": "+2", "start": {"vacant_O_site_in_the_perfect_film,_which_isn't_the_chosen_one": {"its_metals_(and_how_many_O_each_has)": "In at 2.12 Å (6 O), In at 2.15 Å (5 O), In at 2.25 Å (6 O), In at 2.39 Å (6 O)", "Bader_charge_e": -1.28, "electron's_potential_energy_over_the_mean_at_O_eV": 0.13}}, "search": "18 relaxations at neighbouring places, 20 NEBs and 20 saddles", "hops": [{"hop": "the vacancy moves", "saddles_on_the_way": 2, "at_the_highest": "a rearrangement on the way", "film's_change": {"furthest_move": "O by 1.51 Å", "move_over_0.5_Å": "3 O and 1 In", "bonds_broken": "7 In–O", "bonds_made": "4 In–O"}, "saddle": {"its_unstable_mode_moves_most": "O", "moving_O's_metals": "Hf at 1.99 Å (6 O), In at 2.10 Å (5 O)", "atoms_within_3.5_Å_of_the_moving_O_xyz": "O 0.00 0.00 0.00; Hf 1.48 1.03 -0.84; In -0.74 -1.95 -0.24; In -2.61 0.62 -0.52; O -2.50 -1.02 0.76; In 1.10 -0.11 2.58; O 1.32 -2.57 -0.47; O 1.41 2.53 0.51; O 0.41 2.14 -2.17; O 1.80 -0.39 -2.50; O -1.90 2.54 0.16; O -0.77 0.71 3.05; O -0.41 -1.82 2.63; O 3.25 0.01 0.05; O -1.34 -2.02 -2.34", "imaginary_wavenumber_cm⁻¹": 121}, "end": {"metals_about_the_emptied_site": "In2Hf"}, "end_over_the_start_eV": {"r²SCAN": 0.21, "HSE06": 0.1, "DD-PBE0": 0.11, "HISS": 0.01, "HSE06, relaxed": 0.08}, "barrier_eV": {"r²SCAN": 0.4, "HSE06": 0.36, "DD-PBE0": 0.36, "HISS": 0.33, "HSE06, relaxed": 0.33}, "barrier's_range_across_methods": {"eV": 0.07, "percent_of_their_mean": 20}, "zero-point_change_eV": 0.0, "rates": {"100 °C": {"prefactor_THz": 19.0, "log10_of_the_rate_per_second": {"r²SCAN": 7.9, "HSE06": 8.5, "DD-PBE0": 8.4, "HISS": 8.8, "HSE06, relaxed": 8.8}, "range_in_decades": 1.0}, "250 °C": {"prefactor_THz": 22.0, "log10_of_the_rate_per_second": {"r²SCAN": 9.5, "HSE06": 9.9, "DD-PBE0": 9.9, "HISS": 10.2, "HSE06, relaxed": 10.1}, "range_in_decades": 0.7}, "400 °C": {"prefactor_THz": 23.0, "log10_of_the_rate_per_second": {"r²SCAN": 10.4, "HSE06": 10.7, "DD-PBE0": 10.7, "HISS": 10.9, "HSE06, relaxed": 10.9}, "range_in_decades": 0.5}}}, {"hop": "the vacancy moves", "saddles_on_the_way": 2, "at_the_highest": "a rearrangement on the way", "film's_change": {"furthest_move": "O by 1.70 Å", "move_over_0.5_Å": "4 O and 1 In", "bonds_broken": "4 In–O", "bonds_made": "5 In–O"}, "saddle": {"its_unstable_mode_moves_most": "O", "moving_O's_metals": "In at 2.00 Å (5 O), In at 2.07 Å (5 O), In at 2.09 Å (6 O)", "atoms_within_3.5_Å_of_the_moving_O_xyz": "O 0.00 0.00 0.00; In 1.34 -1.34 0.64; In -1.01 1.58 0.87; In 0.06 0.52 -2.02; O -0.71 2.29 -1.08; O -0.51 -2.30 1.29; O -0.29 -1.89 -2.19; In -1.71 -2.31 -0.77; O 2.26 -0.50 -2.10; O -1.57 0.77 2.69; O 3.16 -0.06 0.62; In -2.11 -1.33 2.36; O 1.28 2.03 2.46; In 2.68 1.97 0.92; O -1.68 0.03 -3.04; O 1.68 -3.03 -0.48", "imaginary_wavenumber_cm⁻¹": 101}, "end": {"metals_about_the_emptied_site": "In4"}, "end_over_the_start_eV": {"r²SCAN": 0.62, "HSE06": 0.79, "DD-PBE0": 0.78, "HISS": 1.0, "HSE06, relaxed": 0.77}, "barrier_eV": {"r²SCAN": 0.93, "HSE06": 1.05, "DD-PBE0": 1.04, "HISS": 1.21, "HSE06, relaxed": 1.03}, "barrier's_range_across_methods": {"eV": 0.28, "percent_of_their_mean": 26}, "zero-point_change_eV": -0.06, "rates": {"100 °C": {"prefactor_THz": 310.0, "log10_of_the_rate_per_second": {"r²SCAN": 1.9, "HSE06": 0.3, "DD-PBE0": 0.4, "HISS": -1.8, "HSE06, relaxed": 0.5}, "range_in_decades": 3.7}, "250 °C": {"prefactor_THz": 250.0, "log10_of_the_rate_per_second": {"r²SCAN": 5.4, "HSE06": 4.3, "DD-PBE0": 4.4, "HISS": 2.8, "HSE06, relaxed": 4.5}, "range_in_decades": 2.7}, "400 °C": {"prefactor_THz": 230.0, "log10_of_the_rate_per_second": {"r²SCAN": 7.4, "HSE06": 6.5, "DD-PBE0": 6.6, "HISS": 5.3, "HSE06, relaxed": 6.6}, "range_in_decades": 2.1}}}, {"hop": "the vacancy moves", "saddles_on_the_way": 2, "film's_change": {"furthest_move": "O by 2.58 Å", "move_over_0.5_Å": "6 O and 1 In", "bonds_broken": "4 In–O and 1 Hf–O", "bonds_made": "5 In–O and 1 Hf–O"}, "saddle": {"its_unstable_mode_moves_most": "O", "moving_O's_metals": "In at 2.02 Å (5 O), In at 2.17 Å (6 O)", "atoms_within_3.5_Å_of_the_moving_O_xyz": "O 0.00 0.00 0.00; In -0.99 1.15 -1.34; In 1.01 -1.34 -1.37; O -0.39 -2.73 -0.49; In -2.18 -1.77 -0.04; O -0.65 -0.74 -2.64; O -1.56 -1.69 1.96; O 1.71 -1.03 2.30; In 2.11 0.98 1.98; O 1.93 2.48 0.40; O 0.49 1.70 -2.68; In 0.68 -2.79 1.51; O 2.23 -2.51 0.08; O 0.32 1.87 2.77; O 3.01 -0.25 -1.69; O -0.80 3.30 -0.69", "imaginary_wavenumber_cm⁻¹": 97}, "end": {"metals_about_the_emptied_site": "In3"}, "end_over_the_start_eV": {"r²SCAN": 0.68, "HSE06": 0.66, "DD-PBE0": 0.66, "HISS": 0.61, "HSE06, relaxed": 0.63}, "barrier_eV": {"r²SCAN": 1.02, "HSE06": 1.04, "DD-PBE0": 1.05, "HISS": 1.1, "HSE06, relaxed": 1.03}, "barrier's_range_across_methods": {"eV": 0.09, "percent_of_their_mean": 8}, "zero-point_change_eV": 0.02, "other_saddles_that_slow_it": [{"over_r²SCAN's_highest_eV": {"r²SCAN": -0.05, "HSE06": -0.06, "DD-PBE0": -0.06, "HISS": -0.08}, "imaginary_wavenumber_cm⁻¹": 103, "zero-point_change_eV": 0.01, "prefactor_THz": {"100 °C": 2.9, "250 °C": 3.3, "400 °C": 3.5}}], "rates": {"100 °C": {"prefactor_THz": 2.2, "log10_of_the_rate_per_second": {"r²SCAN": -1.4, "HSE06": -1.8, "DD-PBE0": -1.8, "HISS": -2.6, "HSE06, relaxed": -1.7}, "range_in_decades": 1.1}, "250 °C": {"prefactor_THz": 2.6, "log10_of_the_rate_per_second": {"r²SCAN": 2.5, "HSE06": 2.3, "DD-PBE0": 2.2, "HISS": 1.7, "HSE06, relaxed": 2.4}, "range_in_decades": 0.8}, "400 °C": {"prefactor_THz": 2.8, "log10_of_the_rate_per_second": {"r²SCAN": 4.7, "HSE06": 4.5, "DD-PBE0": 4.5, "HISS": 4.1, "HSE06, relaxed": 4.6}, "range_in_decades": 0.6}}, "notes": ["Its rates count the other saddle given too, while the barrier and the prefactor beside them are those of r²SCAN's highest alone. A height over it is from single points at both saddles, as the search left them, with spin tested only at a narrow gap. Relaxed HSE06 takes HSE06's."]}]}], "note_on_the_runs": "A run of rough relaxations has up to four, with the time of all and the steps of the longest.", "run_times": ["rough r²SCAN relaxations of a search, in our DFT code, 7 runs (154 atoms): 402 to 1,881 s each on 4 vCPUs (AMD EPYC, Intel Xeon).", "rough r²SCAN bands, with their saddles and descents, in our DFT code, 20 runs (154 atoms): 383 to 3,952 s each on 4 vCPUs (AMD EPYC, Intel Xeon).", "r²SCAN saddle search and single point, in our DFT code, 3 runs (154 atoms): 226 to 384 s each on 8 vCPUs (AMD EPYC).", "single points in HSE06, DD-PBE0, HISS, with the search for lower states, in our DFT code, 6 runs (154 atoms): 47 to 63 s each on one H100.", "HSE06 saddle search and single point, in our DFT code, 3 runs (154 atoms): 28 to 40 s each on one H100.", "r²SCAN relaxation and single point, in our DFT code, 3 runs (154 atoms): 205 to 323 s each on 8 vCPUs (AMD EPYC).", "HSE06 relaxation and single point, in our DFT code, 3 runs (154 atoms): 24 to 36 s each on one H100.", "the whole cell's rough r²SCAN force constants, by finite differences, in our DFT code, 6 runs (154 atoms): 149 to 176 s each on one H100.", "single points in r²SCAN, HSE06, DD-PBE0, HISS, with the search for lower states, in our DFT code, 4 runs (154 atoms): 45 to 111 s each on one H100."]}